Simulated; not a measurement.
{"formula": "Ce4CuOS6", "space_group": "P6_3mc", "property": "magnetic ground state among collinear orders", "method": {"name": "r²SCAN", "program": "dft", "known_error": "On compounds of Ce, Yb and the actinides in our tests, it told rightly whether a magnet has a net moment or is an antiferromagnet in 29 of 41, and gave moments to 30 of 43 that have no magnetic order. Its competing phases and elements may have used any of our builds. Put on one zero, their energies agreed within 0.13 meV per atom in nine of ten, but about one magnetic run in fifty ended in another state."}, "notes": ["The moments are spins alone, and a site's is that within a sphere whose radius is about 0.4 of its atom's shortest bond.", "A label such as Ce1 counts that element's sites, in the structure's order.", "The polarisation is averaged over about 0.1 eV.", "r²SCAN leaves the 4f electron of trivalent Ce at the Fermi level, which can make an insulator a metal. A partly filled 4f shell has several states in r²SCAN, and a calculation can end in one that is up to 0.1 eV per atom above the lowest.", "r²SCAN can give a metal moments that are too large, or that the real one lacks, and can choose the wrong order.", "The moment on Ce is the spin alone, without the orbital moment, which opposes the spin and is usually larger."], "caution": "Some of these results are doubtful; see the notes after them.", "structure": {"cell": {"a": 9.228, "c": 6.897}, "sites": [["Ce", "2b", "1/3", "2/3", 0], ["Ce", "6c", 0.1941, 0.8059, 0.4624], ["Cu", "2a", 0, 0, 0.1209], ["O", "2b", "1/3", "2/3", 0.346], ["S", "6c", 0.136, 0.864, 0.069], ["S", "6c", 0.4671, 0.5329, 0.7397]], "relaxed_in": "r²SCAN", "starting_structure": "a guess, made by putting other elements into another crystal's structure, and relaxing or resizing it with learned potentials"}, "values": {"magnetic_order": "ferromagnetic", "kind_of_order_is_decided_in_this_method": false, "net_moment_μB_per_formula_unit": 3.0, "magnetisation_T": 0.14, "site_moments_μB": {"Ce1": 0.81, "Ce2": 0.73, "O": -0.03, "S2": -0.04}, "spin_polarisation_at_fermi_level_percent": 100, "whole_band_gap_of_the_insulating_spin_eV": 1.93}, "ground_state": {"method": "r²SCAN", "program": "dft", "energy_above_hull_meV_per_atom": 0}, "notes_on_the_results": {"notes": ["By their coarse meshes of k-points, the list's energies can be several meV off.", "The magnetic order is undecided, since a search that included doubled cells couldn't be completed, and an order in one may lie lower. The values are for the lowest order that was found without doubling the cell. Within the cell too, the lowest states are too close to rank with confidence. The pairs that S bridges at over 140° are Ce–S–Ce at 5.37 to 6.35 Å (141 to 167°).", "This is the lowest state found from 30 collinear starts. The list's distances and energies, per Ce, are from rougher runs with fewer k-points, on the structure to which parallel spins first relaxed. With the two compared states relaxed and with the full k-points, the best other state lies 1.5 meV per Ce higher. The list leaves out further states, from −12.7 up.", "Parallel spins gain 19.5 meV per Ce on leaving the crystal's symmetry, under which the electrons share a degenerate level's orbitals equally. That comes from filling some of those orbitals rather than others, together with the distortion, and mostly from the filling if the atoms hardly move.", "Spin–orbit coupling, which the search of orders leaves out, splits an f shell's levels by itself, so the real crystal may gain nothing by distorting.", "A distortion to a lower symmetry shifts atoms by up to 0.02 Å, which is averaged out in the structure that is given. Before that averaging, 2/3 of Ce2 has 1 O at 2.37 Å and 1/3 has 1 O at 2.35 Å.", "The ground state's Fermi level lies less than 0.1 eV below a gap of about 0.5 eV, with 2 holes between them for every 24 atoms. It is a half-metal, with its gap in the minority spin."]}}